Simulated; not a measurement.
{"property": "wetting of a surface by a metal: the energies of its first pseudomorphic layers", "metal": "Au", "substrate": "Ir(100)", "series": ["Whole layers on Ir(100), by the metal", "Whole layers of Au, by the substrate"], "slab": "The slab was cut from the bulk crystal, and its lowest 2 atoms are held. Its cell has 9 atoms.", "method": "Plane-wave PAW DFT, with a dipole correction, a 18×18 k-mesh shifted off Γ and 0.15 eV of Gaussian smearing, from which the energies are extrapolated to none. r²SCAN+rVV10 (cutoff 570 eV) chose the structures. PBEsol (420 eV), rev-vdW-DF2 (420 eV) and RPBE (420 eV) relaxed those again wherever they give a value, with no wider search. Each of these has its own lattice constant. In the DFT code each final energy had a search for lower electronic states with collinear spins, which doesn't try every magnetic order. There is no spin–orbit, zero-point or thermal term, and no vibrations were calculated. The free atom is in each method's lowest state, which needn't be the real atom's.", "search": "Each layer has one atom in the face's smallest cell. It was relaxed from each deep hollow of the best stack so far. Each method then relaxed the best again from a shifted start with no symmetry, while the other places may be saddles. The buried layer began as the first, with its atom and the substrate's top one swapped. The face's smallest cell allows nothing with a longer period, such as a slightly denser or looser layer, a dislocation, a ripple, or an alloy or antiferromagnetic order within a layer, any of which could lie lower. The clean face is unreconstructed too, which favours wetting where the real one reconstructs.", "definitions": "A layer's energy is the best stack's with it less the best without it, for each atom, over the unstrained bulk metal. If the first is negative, a whole layer is lower than large islands on this bare surface, so the metal wets it in equilibrium. If it's positive, this pseudomorphic layer alone doesn't wet.", "known_errors": "This method missed our own mark against measurements. In r²SCAN+rVV10 the first layer's sign gave the observed growth in 29 of 35 pairs, and wrongly said 'wets' in 1 and 'does not wet' in 5, while guessing that metals alone are wetted gets 29. Most of the latter misses are cobalt's. Real growth needn't be in equilibrium, and no nitride or carbide was among those pairs. On twelve of their own faces, metals' layers, which should be zero, were within 0.04 eV of it (about 1% of their cohesive energies). The smallest cell can hold a layer that isn't stable. Growing a stack layer by layer can miss a lower one. ", "layers'_energies_over_the_bulk_metal_eV": {"layer 1": {"r²SCAN+rVV10": -0.53, "PBEsol": -0.54, "rev-vdW-DF2": -0.51, "RPBE": -0.48}, "layer 2": {"r²SCAN+rVV10": -0.01, "PBEsol": 0.01, "rev-vdW-DF2": 0.0, "RPBE": 0.02}, "layer 3": {"r²SCAN+rVV10": 0.04, "PBEsol": 0.04, "rev-vdW-DF2": 0.04, "RPBE": 0.06}}, "agreement_on_the_sign": {"layer 1": "all 4 methods agree", "layer 2": "too close to tell, as a value is within 0.04 eV of zero", "layer 3": "too close to tell, as a value is within 0.04 eV of zero"}, "first_layer's_change_of_the_surface_energy_J_per_m2": {"r²SCAN+rVV10": -1.15, "PBEsol": -1.19, "rev-vdW-DF2": -1.1, "RPBE": -1.03}, "first_layer's_binding_against_free_atoms_eV": {"r²SCAN+rVV10": 4.35, "PBEsol": 4.28, "rev-vdW-DF2": 3.88, "RPBE": 2.94}, "first_layer_buried_under_the_substrate's_top_layer_over_lying_on_it_eV": {"r²SCAN+rVV10": 1.64, "PBEsol": 1.64, "rev-vdW-DF2": 1.58, "RPBE": 1.58}, "free_atom's_unpaired_electrons": {"r²SCAN+rVV10": 1.0, "PBEsol": 1.0, "rev-vdW-DF2": 1.0, "RPBE": 1.0}, "bulk_metal_cohesive_energy_eV": {"r²SCAN+rVV10": 3.82, "PBEsol": 3.73, "rev-vdW-DF2": 3.37, "RPBE": 2.46}, "in_r²SCAN+rVV10": {"surface_cell_ang": [[2.711, 0.0], [0.0, 2.711]], "bulk_metal": "fcc, with a = 4.101 Å", "principal_strains_of_the_layers_percent": {"against its own fcc (100)": [-6.5, -6.5]}, "clean_slab": {"work_function_eV": 5.73}, "with 1 layer": {"neighbours_beneath_from_the_first_layer_up": ["4 Ir at 2.87 Å, and straight above Ir at a depth of 3.97 Å"], "bader_charges_from_the_first_layer_up_e": [-0.08], "Hirshfeld_moments_from_the_first_layer_up_muB": [0.0], "top_layer's_d_band_centre_within_-10_to_8_eV_of_the_Fermi_level_eV": -3.79, "work_function_eV": 5.32, "atoms_ang": ["Ir 0.000 0.000 2.000", "Ir 1.356 1.356 3.917", "Ir 0.000 0.000 5.829", "Ir 1.356 1.356 7.761", "Ir 0.000 0.000 9.672", "Ir 1.356 1.356 11.581", "Ir 0.000 0.000 13.509", "Ir 1.356 1.356 15.442", "Ir 0.000 0.000 17.277", "Au 1.356 1.356 19.411"]}, "with 2 layers": {"neighbours_beneath_from_the_first_layer_up": ["1 Ir at 2.88 Å and 3 Ir at 2.89 Å, and straight above Ir at a depth of 3.99 Å", "4 Au at 2.97 Å, and straight above Ir at a depth of 4.42 Å"], "bader_charges_from_the_first_layer_up_e": [-0.01, -0.04], "Hirshfeld_moments_from_the_first_layer_up_muB": [0.0, 0.0], "top_layer's_d_band_centre_within_-10_to_8_eV_of_the_Fermi_level_eV": -3.68, "work_function_eV": 5.26, "atoms_ang": ["Ir 0.000 0.000 2.000", "Ir 1.356 1.356 3.917", "Ir 0.000 0.000 5.829", "Ir 1.355 1.355 7.761", "Ir -0.001 -0.001 9.671", "Ir 1.354 1.354 11.581", "Ir -0.002 -0.002 13.507", "Ir 1.354 1.354 15.444", "Ir -0.001 -0.001 17.276", "Au 1.352 1.352 19.433", "Au 2.705 2.705 21.699"]}, "with 3 layers": {"neighbours_beneath_from_the_first_layer_up": ["3 Ir at 2.88 Å and 1 Ir at 2.89 Å, and straight above Ir at a depth of 3.99 Å", "4 Au at 2.97 Å, and straight above Ir at a depth of 4.43 Å", "4 Au at 2.97 Å, and straight above Au at a depth of 4.54 Å"], "bader_charges_from_the_first_layer_up_e": [-0.04, 0.03, -0.03], "Hirshfeld_moments_from_the_first_layer_up_muB": [0.0, 0.0, 0.0], "top_layer's_d_band_centre_within_-10_to_8_eV_of_the_Fermi_level_eV": -3.72, "work_function_eV": 5.3, "atoms_ang": ["Ir 0.000 0.000 2.000", "Ir 1.356 1.356 3.917", "Ir 0.000 0.000 5.828", "Ir 1.355 1.355 7.759", "Ir -0.001 -0.001 9.669", "Ir 1.354 1.354 11.578", "Ir -0.002 -0.002 13.503", "Ir 1.353 1.353 15.438", "Ir -0.003 -0.003 17.273", "Au 1.349 1.349 19.427", "Au 2.702 2.702 21.699", "Au 4.057 4.057 23.966"]}, "with the buried layer": {"top_atoms_ang": ["Ir 0.000 0.000 13.520", "Ir 1.356 1.356 15.359", "Au 0.000 0.000 17.507", "Ir 1.356 1.356 19.604"]}}, "run_times": ["r²SCAN+rVV10 relaxation of a bulk metal in the DFT code, 2 runs (1 atoms): 11 to 12 s each on 8 vCPUs (AMD EPYC).", "r²SCAN+rVV10 relaxation of a clean slab (9 atoms): 123 s on 16 vCPUs (AMD EPYC).", "r²SCAN+rVV10 relaxation of whole layers, with the search for lower states, in the DFT code, 4 runs (10 to 12 atoms): 138 to 309 s each on 8 vCPUs (AMD EPYC).", "r²SCAN+rVV10 relaxation of whole layers from a shifted start, with no symmetry, in the DFT code, 8 runs (10 to 12 atoms): 86 to 168 s each on 8 vCPUs (AMD EPYC).", "PBEsol relaxation of a bulk metal in the DFT code, 2 runs (1 atoms): 7 to 8 s each on 8 vCPUs (AMD EPYC).", "PBEsol relaxation of a clean slab (9 atoms): 9 s on 16 vCPUs (AMD EPYC).", "PBEsol relaxation of whole layers, with the search for lower states, in the DFT code, 4 runs (10 to 12 atoms): 80 to 120 s each on 8 vCPUs (AMD EPYC).", "PBEsol relaxation of whole layers from a shifted start, with no symmetry, in the DFT code, 4 runs (10 to 12 atoms): 47 to 107 s each on 8 vCPUs (AMD EPYC, Intel Xeon).", "rev-vdW-DF2 relaxation of a bulk metal in the DFT code, 2 runs (1 atoms): 7 s each on 8 vCPUs (AMD EPYC).", "rev-vdW-DF2 relaxation of a clean slab (9 atoms): 11 s on 16 vCPUs (AMD EPYC).", "rev-vdW-DF2 relaxation of whole layers, with the search for lower states, in the DFT code, 4 runs (10 to 12 atoms): 46 to 100 s each on 8 vCPUs (AMD EPYC).", "rev-vdW-DF2 relaxation of whole layers from a shifted start, with no symmetry, in the DFT code, 4 runs (10 to 12 atoms): 49 to 100 s each on 8 vCPUs (AMD EPYC).", "RPBE relaxation of a bulk metal in the DFT code, 2 runs (1 atoms): 7 to 9 s each on 8 vCPUs (AMD EPYC).", "RPBE relaxation of a clean slab (9 atoms): 9 s on 16 vCPUs (AMD EPYC).", "RPBE relaxation of whole layers, with the search for lower states, in the DFT code, 4 runs (10 to 12 atoms): 68 to 172 s each on 8 vCPUs (AMD EPYC).", "RPBE relaxation of whole layers from a shifted start, with no symmetry, in the DFT code, 4 runs (10 to 12 atoms): 44 to 162 s each on 8 vCPUs (AMD EPYC).", "r²SCAN+rVV10 single point of a clean slab, with the search for lower states, in the DFT code (9 atoms): 98 s on 16 vCPUs (AMD EPYC).", "r²SCAN+rVV10 states of a free atom in the DFT code (1 atoms): 41 s on 8 vCPUs (AMD EPYC).", "PBEsol single point of a clean slab, with the search for lower states, in the DFT code (9 atoms): 37 s on 16 vCPUs (AMD EPYC).", "PBEsol states of a free atom in the DFT code (1 atoms): 10 s on 8 vCPUs (AMD EPYC).", "rev-vdW-DF2 single point of a clean slab, with the search for lower states, in the DFT code (9 atoms): 44 s on 16 vCPUs (AMD EPYC).", "rev-vdW-DF2 states of a free atom in the DFT code (1 atoms): 17 s on 8 vCPUs (AMD EPYC).", "RPBE single point of a clean slab, with the search for lower states, in the DFT code (9 atoms): 42 s on 16 vCPUs (AMD EPYC).", "RPBE states of a free atom in the DFT code (1 atoms): 9 s on 8 vCPUs (AMD EPYC)."]}